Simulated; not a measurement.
{"series": "added HF, on a rearranged form of amorphous SiO₂ with free OH", "what_changes": "the coverage", "about": "These values are gathered from the members' own records, and the series may have further members that aren't given here. A pair of members is compared in the methods that have both. The methods disagree on it if two put it in opposite orders, each by more than any stated margin, and it's otherwise too close to tell if one is within that margin. Signs are counted likewise. A percentage is null where the mean size is within the margin. Agreement between methods doesn't show that they're right.", "quantities": [{"quantity": "the mean energy of HF(g) → HF(surface, split or whole), in eV", "methods_and_checks": ["r²SCAN+rVV10, on the lowest structures that a search on learned potentials and DFT's relaxations found. A mean or a change counts from the starting surface. RPBE, rev-vdW-DF2 and HSE06 are single points on the r²SCAN+rVV10 structures and lattice, and of those only rev-vdW-DF2 has dispersion. The cell keeps the untreated lattice, so a modified layer can be strained. Energies have no zero-point, thermal or spin–orbit terms, and none is a barrier. These values haven't been checked against measurements. The starting surface is a rearranged form, which a search with nothing added found below the surface as it was first made."], "members": [{"member": "0.7 per nm²", "note": "Back bonds broken in the cell: 6. Added atoms that lie beneath a neighbour, other than H on N, O or a halogen: 0. Atoms other than H, N, O, S and halogens that lie over 1.2 Å from the starting places that they best match: 6 Si (up to 1.9 Å). Still whole: 0 of the 1 HF. New bonds among the surface's own atoms: 5 Si–O.", "r²SCAN+rVV10": -2.64, "RPBE": -2.15, "rev-vdW-DF2": -2.37, "HSE06": -2.54}, {"member": "1.4 per nm²", "note": "Back bonds broken in the cell: 6. Added atoms that lie beneath a neighbour, other than H on N, O or a halogen: 0. Atoms other than H, N, O, S and halogens that lie over 1.2 Å from the starting places that they best match: 6 Si (up to 1.8 Å). Still whole: 0 of the 2 HF. New bonds among the surface's own atoms: 4 Si–O.", "r²SCAN+rVV10": -2.44, "RPBE": -2.11, "rev-vdW-DF2": -2.26, "HSE06": -2.31}, {"member": "2.8 per nm²", "note": "Back bonds broken in the cell: 8. Added atoms that lie beneath a neighbour, other than H on N, O or a halogen: 0. Atoms other than H, N, O, S and halogens that lie over 1.2 Å from the starting places that they best match: 7 Si (up to 2.9 Å). Still whole: 0 of the 4 HF. New bonds among the surface's own atoms: 4 Si–O. These changes count from the rearranged start. Of the back bonds of the surface as it was first made it breaks fewer (6), so some may only undo that rearrangement. Formed, and still on the surface: 1 H₂O.", "r²SCAN+rVV10": -1.81, "RPBE": -1.46, "rev-vdW-DF2": -1.67, "HSE06": -1.66}, {"member": "4.1 per nm²", "note": "Back bonds broken in the cell: 9. Added atoms that lie beneath a neighbour, other than H on N, O or a halogen: 1. Atoms other than H, N, O, S and halogens that lie over 1.2 Å from the starting places that they best match: 7 Si (up to 2.9 Å; 1 lifted by over 1.5 Å, and at most 2.0). Still whole: 0 of the 6 HF. New bonds among the surface's own atoms: 4 Si–O. These changes count from the rearranged start. Of the back bonds of the surface as it was first made it breaks fewer (8), so some may only undo that rearrangement. Formed, and still on the surface: 2 H₂O.", "r²SCAN+rVV10": -1.5, "RPBE": -1.2, "rev-vdW-DF2": -1.38, "HSE06": -1.37}, {"member": "5.5 per nm²", "note": "Back bonds broken in the cell: 10. Added atoms that lie beneath a neighbour, other than H on N, O or a halogen: 1. Atoms other than H, N, O, S and halogens that lie over 1.2 Å from the starting places that they best match: 7 Si (up to 2.9 Å; 2 lifted by over 1.5 Å, and at most 2.4). Still whole: 1 of the 8 HF. New bonds among the surface's own atoms: 4 Si–O. These changes count from the rearranged start. Of the back bonds of the surface as it was first made it breaks fewer (9), so some may only undo that rearrangement. Formed, and still on the surface: 2 H₂O.", "r²SCAN+rVV10": -1.3, "RPBE": -0.99, "rev-vdW-DF2": -1.19, "HSE06": -1.16}], "agreement": {"margin": 0.03, "all methods": {"on_each_member's_sign": {"agree": 5, "disagree": 0}, "on_each_pair's_order": {"agree": 10, "disagree": 0}}, "RPBE against r²SCAN+rVV10": {"on_each_member's_sign": {"agree": 5, "disagree": 0}, "on_each_pair's_order": {"agree": 10, "disagree": 0}, "mean_difference": 0.356, "mean_absolute_difference_as_percent_of_the_mean_size": 18.4, "mean_absolute_difference_in_changes_between_members_as_percent_of_their_mean_size": 11.6}, "rev-vdW-DF2 against r²SCAN+rVV10": {"on_each_member's_sign": {"agree": 5, "disagree": 0}, "on_each_pair's_order": {"agree": 10, "disagree": 0}, "mean_difference": 0.164, "mean_absolute_difference_as_percent_of_the_mean_size": 8.5, "mean_absolute_difference_in_changes_between_members_as_percent_of_their_mean_size": 10.5}, "HSE06 against r²SCAN+rVV10": {"on_each_member's_sign": {"agree": 5, "disagree": 0}, "on_each_pair's_order": {"agree": 10, "disagree": 0}, "mean_difference": 0.13, "mean_absolute_difference_as_percent_of_the_mean_size": 6.7, "mean_absolute_difference_in_changes_between_members_as_percent_of_their_mean_size": 3.0}}}, {"quantity": "the rise of the vacuum level over the slab's inside, in eV", "methods_and_checks": ["r²SCAN+rVV10, on the lowest structures that a search on learned potentials and DFT's relaxations found. A mean or a change counts from the starting surface. RPBE, rev-vdW-DF2 and HSE06 are single points on the r²SCAN+rVV10 structures and lattice, and of those only rev-vdW-DF2 has dispersion. The cell keeps the untreated lattice, so a modified layer can be strained. Energies have no zero-point, thermal or spin–orbit terms, and none is a barrier. These values haven't been checked against measurements. The starting surface is a rearranged form, which a search with nothing added found below the surface as it was first made. A rebuilt layer's shift of levels depends on the structure that its search ended in, which all the methods share. In 76 such layers a second search moved it by a mean 22% (0.24 eV) in r²SCAN+rVV10, and by up to 2 eV, with a change of sign. It moved 78 plain overlayers' shifts by a mean 4%, and seven of those by 0.05 to 0.5 eV."], "members": [{"member": "0.7 per nm²", "r²SCAN+rVV10": 0.08, "RPBE": 0.08, "rev-vdW-DF2": 0.08, "HSE06": 0.09}, {"member": "1.4 per nm²", "r²SCAN+rVV10": 0.07, "RPBE": 0.07, "rev-vdW-DF2": 0.07, "HSE06": 0.07}, {"member": "2.8 per nm²", "r²SCAN+rVV10": 0.38, "RPBE": 0.37, "rev-vdW-DF2": 0.37, "HSE06": 0.39}, {"member": "4.1 per nm²", "r²SCAN+rVV10": -0.21, "RPBE": -0.21, "rev-vdW-DF2": -0.22, "HSE06": -0.2}, {"member": "5.5 per nm²", "r²SCAN+rVV10": 0.56, "RPBE": 0.55, "rev-vdW-DF2": 0.55, "HSE06": 0.58}], "agreement": {"margin": 0.03, "all methods": {"on_each_member's_sign": {"agree": 5, "disagree": 0}, "on_each_pair's_order": {"agree": 9, "disagree": 0, "too_close_to_tell": 1}}, "RPBE against r²SCAN+rVV10": {"on_each_member's_sign": {"agree": 5, "disagree": 0}, "on_each_pair's_order": {"agree": 9, "disagree": 0, "too_close_to_tell": 1}, "mean_difference": -0.004, "mean_absolute_difference_as_percent_of_the_mean_size": 1.5, "mean_absolute_difference_in_changes_between_members_as_percent_of_their_mean_size": 1.6}, "rev-vdW-DF2 against r²SCAN+rVV10": {"on_each_member's_sign": {"agree": 5, "disagree": 0}, "on_each_pair's_order": {"agree": 9, "disagree": 0, "too_close_to_tell": 1}, "mean_difference": -0.006, "mean_absolute_difference_as_percent_of_the_mean_size": 2.3, "mean_absolute_difference_in_changes_between_members_as_percent_of_their_mean_size": 1.6}, "HSE06 against r²SCAN+rVV10": {"on_each_member's_sign": {"agree": 5, "disagree": 0}, "on_each_pair's_order": {"agree": 9, "disagree": 0, "too_close_to_tell": 1}, "mean_difference": 0.01, "mean_absolute_difference_as_percent_of_the_mean_size": 3.8, "mean_absolute_difference_in_changes_between_members_as_percent_of_their_mean_size": 2.2}}}, {"quantity": "the energy to take off H₂O(g), in eV", "methods_and_checks": ["r²SCAN+rVV10. Each value is one local removal from the lowest structure that a search found, with ligands from within 5 Å. What stays behind was only relaxed, so a value is an upper bound, and can jump by several eV between members with the atom that was within reach and how well its hole heals. All the methods share those structures, so their agreement doesn't make such a jump a trend in etching. None has been checked against a measurement. RPBE, rev-vdW-DF2 and HSE06 are single points on the r²SCAN+rVV10 structures and lattice, and of those only rev-vdW-DF2 has dispersion. The cell keeps the untreated lattice, so a modified layer can be strained. Energies have no zero-point, thermal or spin–orbit terms, and none is a barrier."], "members": [{"member": "0.7 per nm²", "note": "Bonds cut: 1 Si–O and 1 O–H. It had 1 of its 2 ligands, and took 1 from other atoms. With the rest in its lowest known form it would be 2.30 eV in r²SCAN+rVV10.", "r²SCAN+rVV10": 4.98, "RPBE": 4.39, "rev-vdW-DF2": 4.61, "HSE06": 4.88}, {"member": "1.4 per nm²", "note": "Bonds cut: 1 Si–O and 1 O–H. It had 1 of its 2 ligands, and took 1 from other atoms. With the rest in its lowest known form it would be 3.29 eV in r²SCAN+rVV10.", "r²SCAN+rVV10": 4.81, "RPBE": 4.17, "rev-vdW-DF2": 4.46, "HSE06": 4.69}, {"member": "2.8 per nm²", "note": "Bonds cut: none. It had 2 of its 2 ligands already.", "r²SCAN+rVV10": 0.9, "RPBE": 0.33, "rev-vdW-DF2": 0.85, "HSE06": 0.61}, {"member": "4.1 per nm²", "note": "Bonds cut: none. It had 2 of its 2 ligands already.", "r²SCAN+rVV10": 0.89, "RPBE": 0.46, "rev-vdW-DF2": 0.85, "HSE06": 0.74}, {"member": "5.5 per nm²", "note": "Bonds cut: 1 Si–O and 1 F–H. It had 1 of its 2 ligands, and took 1 from other atoms.", "r²SCAN+rVV10": 0.54, "RPBE": 0.09, "rev-vdW-DF2": 0.52, "HSE06": 0.39}], "agreement": {"margin": 0.03, "all methods": {"on_each_member's_sign": {"agree": 5, "disagree": 0}, "on_each_pair's_order": {"agree": 9, "disagree": 0, "too_close_to_tell": 1}}, "RPBE against r²SCAN+rVV10": {"on_each_member's_sign": {"agree": 5, "disagree": 0}, "on_each_pair's_order": {"agree": 9, "disagree": 0, "too_close_to_tell": 1}, "mean_difference": -0.536, "mean_absolute_difference_as_percent_of_the_mean_size": 22.1, "mean_absolute_difference_in_changes_between_members_as_percent_of_their_mean_size": 4.4}, "rev-vdW-DF2 against r²SCAN+rVV10": {"on_each_member's_sign": {"agree": 5, "disagree": 0}, "on_each_pair's_order": {"agree": 9, "disagree": 0, "too_close_to_tell": 1}, "mean_difference": -0.166, "mean_absolute_difference_as_percent_of_the_mean_size": 6.8, "mean_absolute_difference_in_changes_between_members_as_percent_of_their_mean_size": 7.9}, "HSE06 against r²SCAN+rVV10": {"on_each_member's_sign": {"agree": 5, "disagree": 0}, "on_each_pair's_order": {"agree": 9, "disagree": 0, "too_close_to_tell": 1}, "mean_difference": -0.162, "mean_absolute_difference_as_percent_of_the_mean_size": 6.7, "mean_absolute_difference_in_changes_between_members_as_percent_of_their_mean_size": 3.2}}}, {"quantity": "the energy to take off SiF₄(g), in eV", "methods_and_checks": ["r²SCAN+rVV10. Each value is one local removal from the lowest structure that a search found, with ligands from within 5 Å. What stays behind was only relaxed, so a value is an upper bound, and can jump by several eV between members with the atom that was within reach and how well its hole heals. All the methods share those structures, so their agreement doesn't make such a jump a trend in etching. None has been checked against a measurement. RPBE, rev-vdW-DF2 and HSE06 are single points on the r²SCAN+rVV10 structures and lattice, and of those only rev-vdW-DF2 has dispersion. The cell keeps the untreated lattice, so a modified layer can be strained. Energies have no zero-point, thermal or spin–orbit terms, and none is a barrier."], "members": [{"member": "4.1 per nm²", "note": "Bonds cut: 2 Si–O and 2 Si–F. It had 2 of its 4 ligands, and took 2 from other atoms. With the rest in its lowest known form it would be 4.84 eV in r²SCAN+rVV10.", "r²SCAN+rVV10": 6.26, "RPBE": 5.42, "rev-vdW-DF2": 5.82, "HSE06": 6.11}, {"member": "5.5 per nm²", "note": "Bonds cut: 2 Si–O, 1 F–H and 1 Si–F. It had 2 of its 4 ligands, and took 2 from other atoms. With the rest in its lowest known form it would be 1.38 eV in r²SCAN+rVV10.", "r²SCAN+rVV10": 1.57, "RPBE": 0.51, "rev-vdW-DF2": 1.35, "HSE06": 1.06}], "agreement": {"margin": 0.03, "all methods": {"on_each_member's_sign": {"agree": 2, "disagree": 0}, "on_each_pair's_order": {"agree": 1, "disagree": 0}}, "RPBE against r²SCAN+rVV10": {"on_each_member's_sign": {"agree": 2, "disagree": 0}, "on_each_pair's_order": {"agree": 1, "disagree": 0}, "mean_difference": -0.95, "mean_absolute_difference_as_percent_of_the_mean_size": 24.3, "mean_absolute_difference_in_changes_between_members_as_percent_of_their_mean_size": 4.7}, "rev-vdW-DF2 against r²SCAN+rVV10": {"on_each_member's_sign": {"agree": 2, "disagree": 0}, "on_each_pair's_order": {"agree": 1, "disagree": 0}, "mean_difference": -0.33, "mean_absolute_difference_as_percent_of_the_mean_size": 8.4, "mean_absolute_difference_in_changes_between_members_as_percent_of_their_mean_size": 4.7}, "HSE06 against r²SCAN+rVV10": {"on_each_member's_sign": {"agree": 2, "disagree": 0}, "on_each_pair's_order": {"agree": 1, "disagree": 0}, "mean_difference": -0.33, "mean_absolute_difference_as_percent_of_the_mean_size": 8.4, "mean_absolute_difference_in_changes_between_members_as_percent_of_their_mean_size": 7.7}}}]}